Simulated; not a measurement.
{"material": "I4/mmm Bi₂O₂Se(103) on R-3m Sb₂Te₃(0001)", "family": "junctions of semiconductors and insulators", "design": {"substrate": "Sb2Te3", "film": "Bi2O2Se", "fit": 1}, "method": "One abrupt interface between two stoichiometric slabs in vacuum, at 0 K, with the film strained to the substrate. Indices are on the axes of each space group's standard setting. Each crystal was relaxed beforehand in r²SCAN+rVV10 in VASP. The learned potential PET-MAD ranked its faces and endings, and with D3 chose the arrangement, and but for magnetic metals and some other magnets set the film's thinning and inner displacements and each slab's far face, which DFT holds as they are. r²SCAN+rVV10 in our DFT code (PAW, 480 eV, dipole correction) relaxed up to 6 Å on each side of the interface, and the same atoms of each slab alone, for up to three pairs of endings. The values are those of the pair with the highest work of separation less the cost of its two cuts, which is the potential's. Band edges are those of the unstrained bulk crystals in HSE06, plus any spin–orbit shift, lined up by the atoms' potentials in each slab's middle, and followed to the interface along any field there. The spin–orbit shifts of Sb₂Te₃ and Bi₂O₂Se are HSE06's own, on that build. They're how far the whole zone's edges move, against the mean potential, when the coupling is turned on.", "check_against_measurements": {"summary": "The valence offsets were compared with published measurements on 103 pairs, whatever face was measured, and the conduction offsets on 40, many of them derived from measured gaps. They were 0.91 and 0.93 eV off (root mean square). Half of the valence offsets were within 0.38 eV, but 19 missed by over 1 eV, and the worst by 3.9 eV. Sorted afterwards, those with a face that is said to be made neutral by a partly filled plane, or with a warning of a field, did no better than predicting no change, and those with a gap of over 6 eV were about 1.2 eV off. The work and the dipole are unchecked. About a fifth of the library was added after this comparison: most of its magnets, ordered alloys and semimetals, every crystal of over 24 atoms, and those with Pr, Nd or a noble gas.", "properties": {"valence offset": {"bar": "missed, with a mean error in a change of 0.92 eV, against a bar of 0.35 and 1.76 for predicting no change", "least_change_taken_as_resolved": "0.95 eV"}, "conduction offset": {"bar": "missed, with a mean error in a change of 0.70 eV, against a bar of 0.35 and 1.42 for predicting no change", "least_change_taken_as_resolved": "0.95 eV"}}}, "known_limit": "Our DFT code often warns that a k-mesh, which is shifted off Γ, lacks the crystal's symmetry. For 107 bulk crystals with that warning, the HSE06 gaps were within 0.1 eV of VASP's. Its effect on the slabs is untested.", "warnings": ["Nothing tests how far the two crystals would react in time, or whether this interface could be grown. Other faces, endings or oxygen contents can give very different values."], "caution": "Some of these results are doubtful; see the notes after them.", "substrate": {"formula": "Sb2Te3", "space_group": "R-3m", "lattice_lengths_A": [4.282, 4.282, 31.137], "face": "(0001)", "cells_in_the_ending": 1, "outer_planes_before_relaxing": "Te, Sb at 1.7 Å", "on_the_relaxed_bare_face": "each element's outermost atom lies at a depth of 0.0 Å for Te and 1.7 Å for Sb", "hse06_gap_eV": null, "r2scan_rvv10_gap_without_spin_orbit_coupling_eV": 0.32, "spin_orbit_coupling_included": true, "bare_ionisation_energy_eV": null, "bare_electron_affinity_eV": null}, "film": {"formula": "Bi2O2Se", "space_group": "I4/mmm", "lattice_lengths_A": [3.884, 3.884, 12.224], "face": "(103)", "cells_in_the_ending": 1, "outer_planes_before_relaxing": "O, BiSe at 0.6 Å, Bi at 0.9 Å, O at 1.4 Å", "on_the_relaxed_bare_face": "each element's outermost atom lies at a depth of 0.0 Å for O, 0.6 Å for Bi and 0.9 Å for Se", "note": "The lattice lengths are the unstrained crystal's, and the bare levels the strained film's.", "hse06_gap_eV": 0.86, "r2scan_rvv10_gap_without_spin_orbit_coupling_eV": 0.85, "spin_orbit_coupling_included": true, "bare_ionisation_energy_eV": 5.53, "bare_electron_affinity_eV": 4.68}, "fit": "3 cells of Bi₂O₂Se(103) on 6 of Sb₂Te₃(0001), with [31-1] along [1-210], in 95.3 Å² and 210 atoms; the film is strained by +0.4% and −3.6% in the plane and +2.0% along its normal", "values": {"valence_offset_eV": null, "conduction_offset_eV": null, "work_of_separation_J_per_m2": 0.38, "shortest_distance_across_A": 3.2, "interface_dipole_eV": 0.17, "alignment": null}, "standard_errors": {}, "definitions": {"valence_offset_eV": "The film's valence edge less the substrate's.", "conduction_offset_eV": "The film's conduction edge less the substrate's.", "work_of_separation_J_per_m2": "The energy to part the interface into two relaxed slabs, with the film still strained.", "shortest_distance_across_A": "The shortest distance between an atom of the substrate and one of the film.", "interface_dipole_eV": "How far joining raises the film's levels against the substrate's, from where a common vacuum level puts them."}, "search": ["the learned potential PET-MAD, with D3's dispersion, relaxed 32 placings, and has a work of separation of 0.38 J/m² for this one", "Sb₂Te₃ ends, before relaxing and in one cell of its face, in Te, Sb at 1.7 Å", "Bi₂O₂Se ends, before relaxing and in one cell of its face, in O, BiSe at 0.6 Å, Bi at 0.9 Å, O at 1.4 Å"], "other_endings": [], "bonding": "shortest distance across 3.20 Å (O–Te, the film's atom first); contacts within 1.17 times their covalent radii and 0.7 Å of both atoms' shortest: none", "structure": {"cell_A": [[-8.564, 0.0, 0.0], [2.141, -11.125, 0.0], [0.0, 0.0, 67.2]], "symbols": "Te Sb Te Sb Te Te Sb Te Sb Te Te Sb Te Sb Te Te Sb Te Sb Te Te Sb Te Sb Te Te Sb Te Sb Te Te Sb Te Sb Te Te Sb Te Sb Te Te Sb Te Sb Te Te Sb Te Sb Te Te Sb Te Sb Te Te Sb Te Sb Te Te Sb Te Sb Te Te Sb Te Sb Te Te Sb Te Sb Te Te Sb Te Sb Te Te Sb Te Sb Te Te Sb Te Sb Te O Bi Se Bi O O Bi Se Bi O O Bi Se Bi O O Bi Se Bi O O Bi Se Bi O O Bi Se Bi O O Bi Se Bi O O Bi Se Bi O O Bi Se Bi O O Bi Se Bi O O Bi Se Bi O O Bi Se Bi O O Bi Se Bi O O Bi Se Bi O O Bi Se Bi O O Bi Se Bi O O Bi Se Bi O O Bi Se Bi O O Bi Se Bi O O Bi Se Bi O O Bi Se Bi O O Bi Se Bi O O Bi Se Bi O O Bi Se Bi O", "substrate_atoms": 90, "positions_from_the_learned_potential_A": [[-4.28, -7.42, 7.6], [-2.14, -6.18, 9.29], [-4.28, -4.94, 11.26], [-2.14, -3.71, 13.23], [-2.14, -6.18, 14.93], [-4.28, -4.94, 17.96], [-4.28, -7.42, 19.66], [-2.14, -6.18, 21.63], [-4.28, -4.94, 23.61], [-2.14, -3.71, 25.31], [-2.14, -6.18, 28.34], [-4.28, -4.94, 30.04], [-4.28, -7.42, 32.0], [-2.16, -6.17, 33.94], [-4.27, -4.94, 35.69], [-6.42, -3.71, 7.6], [-4.28, -2.47, 9.29], [-6.42, -1.23, 11.26], [-4.28, -0.0, 13.23], [-4.28, -2.47, 14.93], [-6.42, -1.24, 17.96], [-6.42, -3.71, 19.66], [-4.28, -2.47, 21.63], [-6.42, -1.24, 23.61], [-4.28, -0.0, 25.31], [-4.28, -2.47, 28.34], [-6.42, -1.24, 30.04], [-6.44, -3.7, 32.0], [-4.28, -2.52, 34.0], [-6.46, -1.22, 35.73], [0.0, -7.42, 7.6], [-6.42, -6.18, 9.29], [0.0, -4.94, 11.26], [-6.42, -3.71, 13.23], [-6.42, -6.18, 14.93], [0.0, -4.94, 17.96], [0.0, -7.42, 19.66], [-6.42, -6.18, 21.63], [-0.0, -4.94, 23.61], [-6.42, -3.71, 25.31], [-6.42, -6.18, 28.34], [0.0, -4.94, 30.04], [0.0, -7.42, 32.03], [-6.4, -6.2, 33.97], [-0.0, -4.95, 35.62], [-2.14, -3.71, 7.6], [0.0, -2.47, 9.29], [-2.14, -1.23, 11.26], [-0.0, -0.0, 13.23], [-0.0, -2.47, 14.93], [-2.14, -1.24, 17.96], [-2.14, -3.71, 19.66], [-0.0, -2.47, 21.63], [-2.14, -1.24, 23.61], [-0.0, -0.0, 25.31], [0.0, -2.47, 28.34], [-2.14, -1.24, 30.04], [-2.17, -3.69, 32.03], [0.05, -2.49, 34.01], [-2.17, -1.29, 35.66], [-2.14, -11.12, 7.6], [0.0, -9.89, 9.29], [-2.14, -8.65, 11.26], [-0.0, -7.42, 13.23], [-0.0, -9.89, 14.93], [-2.14, -8.65, 17.96], [-2.14, -11.13, 19.66], [-0.0, -9.89, 21.63], [-2.14, -8.65, 23.61], [-0.0, -7.42, 25.31], [0.0, -9.89, 28.34], [-2.14, -8.65, 30.04], [-2.13, -11.12, 32.01], [-0.01, -9.88, 33.96], [-2.13, -8.67, 35.63], [-6.42, -11.12, 7.6], [-4.28, -9.89, 9.29], [-6.42, -8.65, 11.26], [-4.28, -7.42, 13.23], [-4.28, -9.89, 14.93], [-6.42, -8.65, 17.96], [-6.42, -11.13, 19.66], [-4.28, -9.89, 21.63], [-6.42, -8.65, 23.61], [-4.28, -7.42, 25.31], [-4.28, -9.89, 28.34], [-6.42, -8.65, 30.04], [-6.41, -11.12, 32.0], [-4.32, -9.95, 33.98], [-6.39, -8.62, 35.64], [-2.09, -9.1, 59.6], [0.16, -8.66, 59.0], [-6.41, -6.33, 58.74], [-3.29, -7.32, 58.73], [-1.17, -7.0, 58.17], [0.46, -8.62, 56.8], [-5.85, -8.19, 56.32], [-2.95, -9.43, 56.12], [-0.78, -6.92, 55.85], [-7.17, -6.5, 55.32], [-5.43, -8.08, 53.97], [-3.22, -7.6, 53.37], [-0.33, -8.85, 53.23], [-6.72, -6.41, 53.09], [-4.51, -5.92, 52.49], [-2.82, -7.49, 51.1], [-0.61, -7.01, 50.5], [-6.28, -8.26, 50.36], [-3.41, -9.53, 50.22], [-1.19, -9.04, 49.62], [-0.22, -6.9, 48.23], [-6.57, -6.42, 47.64], [-3.68, -7.67, 47.49], [-0.8, -8.94, 47.35], [1.41, -8.45, 46.75], [-6.18, -6.31, 45.36], [-3.25, -9.54, 44.77], [-1.07, -7.08, 44.62], [-6.76, -8.35, 44.48], [-4.54, -7.86, 43.89], [-2.8, -9.46, 42.53], [-0.63, -9.02, 41.99], [-7.03, -6.5, 41.72], [-4.12, -7.74, 41.52], [-1.87, -7.32, 41.07], [-0.24, -8.94, 39.69], [-6.67, -8.63, 39.1], [-4.3, -5.93, 39.14], [-1.55, -7.28, 38.85], [0.69, -6.85, 38.27], [-3.51, -1.69, 59.6], [-1.27, -1.25, 59.0], [-5.7, -10.03, 58.74], [-2.58, -11.03, 58.73], [-0.45, -10.71, 58.17], [-0.97, -1.21, 56.8], [-7.28, -0.78, 56.32], [-4.38, -2.02, 56.12], [-0.06, -10.63, 55.85], [-6.46, -10.2, 55.32], [-6.85, -0.66, 53.97], [-4.64, -0.18, 53.37], [-1.75, -1.43, 53.23], [-6.01, -10.11, 53.09], [-3.8, -9.63, 52.49], [-4.25, -0.07, 51.1], [0.1, -10.72, 50.5], [-7.71, -0.84, 50.36], [-4.83, -2.11, 50.22], [-2.62, -1.62, 49.62], [0.5, -10.61, 48.23], [-5.86, -10.13, 47.64], [-5.11, -0.25, 47.49], [-2.23, -1.52, 47.35], [-0.01, -1.04, 46.75], [-5.46, -10.02, 45.36], [-4.68, -2.13, 44.77], [-0.36, -10.79, 44.62], [-8.19, -0.93, 44.48], [-5.97, -0.45, 43.89], [-4.23, -2.03, 42.53], [-2.05, -1.6, 41.99], [-6.32, -10.21, 41.74], [-5.54, -0.33, 41.54], [-1.17, -11.03, 41.06], [-1.67, -1.52, 39.69], [-8.1, -1.17, 39.12], [-3.57, -9.61, 39.1], [-0.89, -11.0, 38.82], [1.39, -10.57, 38.24], [-2.8, -5.4, 59.6], [-0.55, -4.95, 59.0], [-7.12, -2.62, 58.74], [-4.0, -3.61, 58.73], [-1.88, -3.29, 58.17], [-0.26, -4.92, 56.8], [-6.57, -4.48, 56.32], [-3.66, -5.73, 56.12], [-1.49, -3.22, 55.85], [-7.89, -2.79, 55.32], [-6.14, -4.37, 53.97], [-3.93, -3.89, 53.37], [-1.04, -5.14, 53.23], [-7.44, -2.7, 53.09], [-5.22, -2.21, 52.49], [-3.54, -3.78, 51.1], [-1.33, -3.3, 50.5], [-7.0, -4.55, 50.36], [-4.12, -5.82, 50.22], [-1.9, -5.33, 49.62], [-0.93, -3.19, 48.23], [-7.29, -2.72, 47.64], [-4.39, -3.96, 47.49], [-1.51, -5.23, 47.35], [0.7, -4.74, 46.75], [-6.89, -2.61, 45.36], [-3.97, -5.84, 44.77], [-1.79, -3.37, 44.62], [-7.47, -4.64, 44.48], [-5.26, -4.16, 43.89], [-3.52, -5.73, 42.53], [-1.35, -5.3, 42.0], [-7.74, -2.8, 41.74], [-4.81, -4.03, 41.53], [-2.58, -3.61, 41.05], [-0.94, -5.22, 39.69], [-7.37, -4.92, 39.15], [-4.96, -2.2, 39.09], [-2.24, -3.54, 38.82], [-0.02, -3.09, 38.27]], "relaxed_positions_A": [[-4.28, -7.42, 7.6], [-2.14, -6.18, 9.29], [-4.28, -4.94, 11.26], [-2.14, -3.71, 13.23], [-2.14, -6.18, 14.93], [-4.28, -4.94, 17.96], [-4.28, -7.42, 19.66], [-2.14, -6.18, 21.63], [-4.28, -4.94, 23.61], [-2.14, -3.71, 25.31], [-2.14, -6.18, 28.34], [-4.28, -4.94, 30.04], [-4.29, -7.42, 32.0], [-2.15, -6.18, 33.95], [-4.28, -4.92, 35.72], [-6.42, -3.71, 7.6], [-4.28, -2.47, 9.29], [-6.42, -1.23, 11.26], [-4.28, 0.0, 13.23], [-4.28, -2.47, 14.93], [-6.42, -1.24, 17.96], [-6.42, -3.71, 19.66], [-4.28, -2.47, 21.63], [-6.42, -1.24, 23.61], [-4.28, 0.0, 25.31], [-4.28, -2.47, 28.34], [-6.42, -1.24, 30.04], [-6.44, -3.69, 32.0], [-4.27, -2.52, 34.02], [-6.45, -1.23, 35.74], [0.0, -7.42, 7.6], [-6.42, -6.18, 9.29], [0.0, -4.94, 11.26], [-6.42, -3.71, 13.23], [-6.42, -6.18, 14.93], [0.0, -4.94, 17.96], [0.0, -7.42, 19.66], [-6.42, -6.18, 21.63], [0.0, -4.94, 23.61], [-6.42, -3.71, 25.31], [-6.42, -6.18, 28.34], [0.0, -4.94, 30.04], [0.0, -7.42, 32.04], [-6.41, -6.2, 33.98], [-0.01, -4.95, 35.65], [-2.14, -3.71, 7.6], [0.0, -2.47, 9.29], [-2.14, -1.23, 11.26], [0.0, 0.0, 13.23], [0.0, -2.47, 14.93], [-2.14, -1.24, 17.96], [-2.14, -3.71, 19.66], [0.0, -2.47, 21.63], [-2.14, -1.24, 23.61], [0.0, 0.0, 25.31], [0.0, -2.47, 28.34], [-2.14, -1.24, 30.04], [-2.16, -3.7, 32.03], [0.04, -2.5, 34.01], [-2.16, -1.28, 35.68], [-2.14, -11.12, 7.6], [0.0, -9.89, 9.29], [-2.14, -8.65, 11.26], [0.0, -7.42, 13.23], [0.0, -9.89, 14.93], [-2.14, -8.65, 17.96], [-2.14, -11.13, 19.66], [0.0, -9.89, 21.63], [-2.14, -8.65, 23.61], [0.0, -7.42, 25.31], [0.0, -9.89, 28.34], [-2.14, -8.65, 30.04], [-2.13, -11.11, 32.0], [-0.02, -9.89, 33.96], [-2.13, -8.67, 35.66], [-6.42, -11.12, 7.6], [-4.28, -9.89, 9.29], [-6.42, -8.65, 11.26], [-4.28, -7.42, 13.23], [-4.28, -9.89, 14.93], [-6.42, -8.65, 17.96], [-6.42, -11.13, 19.66], [-4.28, -9.89, 21.63], [-6.42, -8.65, 23.61], [-4.28, -7.42, 25.31], [-4.28, -9.89, 28.34], [-6.42, -8.65, 30.04], [-6.41, -11.12, 32.01], [-4.32, -9.95, 33.99], [-6.4, -8.63, 35.66], [-2.09, -9.1, 59.65], [0.16, -8.66, 59.05], [-6.41, -6.32, 58.79], [-3.29, -7.32, 58.78], [-1.17, -7.0, 58.21], [0.46, -8.62, 56.85], [-5.85, -8.19, 56.37], [-2.95, -9.43, 56.17], [-0.78, -6.92, 55.9], [-7.17, -6.49, 55.37], [-5.43, -8.07, 54.02], [-3.22, -7.6, 53.42], [-0.33, -8.84, 53.28], [-6.72, -6.4, 53.13], [-4.51, -5.92, 52.54], [-2.82, -7.49, 51.15], [-0.61, -7.01, 50.55], [-6.28, -8.25, 50.41], [-3.41, -9.52, 50.27], [-1.19, -9.04, 49.67], [-0.22, -6.9, 48.28], [-6.57, -6.42, 47.68], [-3.68, -7.66, 47.54], [-0.8, -8.93, 47.4], [1.41, -8.45, 46.8], [-6.18, -6.31, 45.41], [-3.25, -9.54, 44.81], [-1.07, -7.08, 44.67], [-6.76, -8.34, 44.53], [-4.54, -7.86, 43.93], [-2.8, -9.46, 42.57], [-0.65, -9.04, 42.01], [-7.0, -6.48, 41.74], [-4.13, -7.75, 41.59], [-1.87, -7.32, 41.1], [-0.24, -8.94, 39.73], [-6.69, -8.63, 39.13], [-4.24, -5.91, 39.17], [-1.59, -7.29, 38.88], [0.71, -6.84, 38.27], [-3.51, -1.68, 59.65], [-1.27, -1.24, 59.05], [-5.7, -10.03, 58.79], [-2.58, -11.02, 58.78], [-0.45, -10.71, 58.21], [-0.97, -1.2, 56.85], [-7.28, -0.77, 56.37], [-4.38, -2.01, 56.17], [-0.06, -10.63, 55.9], [-6.46, -10.2, 55.37], [-6.85, -0.66, 54.02], [-4.64, -0.18, 53.42], [-1.75, -1.42, 53.28], [-6.01, -10.11, 53.13], [-3.8, -9.62, 52.54], [-4.25, -0.07, 51.15], [0.1, -10.72, 50.55], [-7.71, -0.84, 50.41], [-4.83, -2.1, 50.27], [-2.62, -1.62, 49.67], [0.5, -10.61, 48.28], [-5.86, -10.13, 47.68], [-5.11, -0.25, 47.54], [-2.23, -1.51, 47.4], [-0.01, -1.03, 46.8], [-5.46, -10.02, 45.41], [-4.68, -2.12, 44.81], [-0.36, -10.78, 44.67], [-8.19, -0.93, 44.53], [-5.97, -0.44, 43.93], [-4.23, -2.03, 42.57], [-2.07, -1.61, 42.0], [-6.29, -10.2, 41.76], [-5.56, -0.33, 41.61], [-1.17, -11.03, 41.08], [-1.67, -1.52, 39.72], [-8.12, -1.18, 39.13], [-3.53, -9.59, 39.13], [-0.92, -11.01, 38.85], [1.42, -10.56, 38.24], [-2.8, -5.39, 59.65], [-0.55, -4.95, 59.05], [-7.12, -2.61, 58.79], [-4.0, -3.61, 58.78], [-1.88, -3.29, 58.21], [-0.26, -4.91, 56.85], [-6.57, -4.48, 56.37], [-3.66, -5.72, 56.17], [-1.49, -3.21, 55.9], [-7.89, -2.78, 55.37], [-6.14, -4.37, 54.02], [-3.93, -3.89, 53.42], [-1.04, -5.13, 53.28], [-7.44, -2.69, 53.13], [-5.22, -2.21, 52.54], [-3.54, -3.78, 51.15], [-1.33, -3.3, 50.55], [-7.0, -4.54, 50.41], [-4.12, -5.81, 50.27], [-1.9, -5.33, 49.67], [-0.93, -3.19, 48.28], [-7.28, -2.71, 47.68], [-4.39, -3.96, 47.54], [-1.51, -5.22, 47.4], [0.7, -4.74, 46.8], [-6.89, -2.6, 45.41], [-3.97, -5.83, 44.81], [-1.79, -3.37, 44.67], [-7.47, -4.63, 44.53], [-5.26, -4.15, 43.93], [-3.52, -5.73, 42.58], [-1.36, -5.31, 42.02], [-7.71, -2.78, 41.75], [-4.84, -4.04, 41.6], [-2.58, -3.61, 41.07], [-0.93, -5.22, 39.73], [-7.4, -4.92, 39.15], [-4.92, -2.19, 39.1], [-2.29, -3.56, 38.85], [-0.01, -3.09, 38.26]], "largest_force_eV_per_A": 0.051}, "notes_on_the_results": {"warnings": ["Over the whole zone, and with spin–orbit coupling, HSE06 leaves Sb₂Te₃ next to no gap, so it has no band edges to line up.", "The comparison with measurements had no search of the whole zone, and took every spin–orbit shift from r²SCAN, so it doesn't test how the edges of Bi₂O₂Se are found here."], "why_null": "Values of hse06_gap_eV, bare_ionisation_energy_eV, bare_electron_affinity_eV, valence_offset_eV, conduction_offset_eV and alignment that aren't known to be sound are left out."}, "run_times": ["structure search with the learned potential PET-MAD and D3 (210 atoms): 425 s on 16 vCPUs (AMD EPYC).", "r²SCAN+rVV10 potentials and edges of a bulk crystal in our DFT code, 2 runs (5 atoms): 5 s each on 16 vCPUs (AMD EPYC).", "HSE06 band edges of a bulk crystal in our DFT code, 2 runs (5 atoms): 6 to 10 s each on 16 vCPUs (AMD EPYC).", "r²SCAN+rVV10 relaxation of a slab in our DFT code, 3 runs (90 to 210 atoms): 58 to 1,006 s each on 16 vCPUs (AMD EPYC).", "r²SCAN+rVV10 single point of a slab in our DFT code, 3 runs (90 to 210 atoms): 143 to 1,190 s each on 16 vCPUs (AMD EPYC, Intel Xeon).", "HSE06 band edges of Sb₂Te₃, at listed points and over the zone, in our DFT code (5 atoms): 10 s on 16 vCPUs (AMD EPYC).", "HSE06 band edges of Sb₂Te₃ over the zone, without and with spin–orbit coupling, each started from r²SCAN, in our DFT code (5 atoms): 398 s on 16 vCPUs (Intel Xeon).", "HSE06 band edges of Bi₂O₂Se, at listed points and over the zone, in our DFT code (5 atoms): 14 s on 16 vCPUs (AMD EPYC).", "HSE06 band edges of Bi₂O₂Se over the zone, without and with spin–orbit coupling, each started from r²SCAN, in our DFT code (5 atoms): 34 s on 16 vCPUs (Intel Xeon)."]}